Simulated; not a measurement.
{"capacitor": "A film of polar (Pca2₁) ZrO₂ (001), 8 cation planes thick, at the polar bulk's lattice, between Mo(110) electrodes, polarised upwards, with one O moved from the film's outermost layer into the electrode at the top face", "model": "It's a periodic stack at 0 K, which starts as one domain with abrupt, coherent interfaces, though the search may move their outermost anions. One slab of the electrode joins the film's top to the next image's bottom, which shorts the capacitor. The cell's area is 80.0 Å², each plane has 6 of the film's cations, and the electrodes are strained onto it. Unless a change is named, the film starts stoichiometric, with each face ending in half of a plane of O, one for each outermost cation. Polarisation is counted from the cubic fluorite's, with every O kept between its two planes of cations.", "method": "Plane-wave PAW DFT in VASP 6.6.1 at 520 eV, with 2 irreducible k-points, Gaussian smearing of 0.15 eV and no spin. For each face the learned potential PET-MAD proposed structures, from a basin-hopping search of the registry and the outermost atoms' places, at one orientation of the electrode. Where it found several low ones, they were ranked by three DFT steps each, in a film of 6 cation planes whose middle was held as in the bulk. The whole stack's atoms and its third cell vector were then relaxed in r²SCAN+rVV10, with PET-MAD proposing the steps. Every other method is a single point on that structure. In that relaxed stack PET-MAD tried 18 anions to take and 24 places for the atom. After three DFT steps its best starts had 0.00 eV and 0.21 eV over the one that was relaxed in r²SCAN+rVV10, as a neutral cell. The defect repeats every 80 Å² (1.3×10¹⁴ cm⁻²), with its nearest image 5.3 Å away. A defect can trade electrons with the electrodes, and a charged one is then a sheet of charge, which can cost more than a dilute one would. No atom enters or leaves the cell. Where atoms took each other's sites, the defect is given where it ended. The emptied site is carried with the cation planes beside it. The bands' shifts are those of the electrostatic potential at the cations. A barrier is the distance from the Fermi level to the film's band edge, extrapolated to its outermost cations along the straight line of the electrostatic potential at its middle's atoms, whose slope is the field. In a polar (001) fluorite that line is fitted with a tail from each face, which falls to 31% a plane, so its field is the one that the middle would have without the faces' distortions. r²SCAN+rVV10's edges are those of a crystal that repeats the film's middle, on a Γ-centred mesh and without spin–orbit coupling. A layer's offset is null where it lacks a fifth or more of the bulk's anions. The outermost layer has the O on both sides of the outermost cations.", "known_errors": "Against measurements of which electrode takes more oxygen from Hf₀.₅Zr₀.₅O₂, three of four pairs are in the right order, which just misses our mark. TiN rightly comes before RuO₂, Mo and Pt, but W wrongly comes after Pt, by 0.3 eV (9%). Faces of nearly the same energy can have very different barriers, and the search can miss a lower one. Between HfO₂, Hf₀.₅Zr₀.₅O₂ and ZrO₂ on one electrode, beyond the usual shift between those films, 30% of the barriers differed by over 0.25 eV (14% of their mean), and the worst by 2.5 eV, which can reverse the change on switching. So such a difference may come from the face that was found, and not from the film or electrode.", "numerical_checks": "The relaxation took 5 DFT points, and left a largest force of 0.018 eV/Å. A single point with spin ended with no moment over 0.05 µB.", "the_film's_bulk": {"lattice": "stress-free", "atoms_in_its_cell": 12, "that_cell's_r²SCAN+rVV10_edges_A": [5.269, 5.059, 5.081], "angles_deg": [90.0, 90.0, 90.0], "gaps_eV": {"r²SCAN+rVV10": 4.39, "PBEsol": 3.83, "LDA": 3.79, "RPBE": 3.93, "TASK": 5.1, "HSE06": 5.53}, "the_polar_phase's_r²SCAN+rVV10_polarisation_across_the_film_uC_per_cm2": 54.3, "its_PBEsol_optical_permittivity": 5.43}, "the_electrodes": {"crystal": "bcc Mo", "face": "Mo(110)", "r²SCAN+rVV10_bulk_a_b_c_A": [3.14, 3.14, 3.14], "principal_strains_to_fit_the_film_percent": [3.0, 1.2], "atomic_planes": 5, "atoms_in_its_first_plane": {"Mo": 11}}, "energy_to_make_it_eV": {"r²SCAN+rVV10": 2.42, "PBEsol": 2.21, "LDA": 2.1, "RPBE": 2.44, "the_methods_agree_in_sign": "yes", "PBEsol_on_a_finer_k-mesh": 2.1}, "without_the_defect": {"outcome": "It stays polar, with 98% of the bulk's polarisation across its middle.", "r²SCAN+rVV10_barriers_at_the_bottom_and_top_eV": {"for_electrons": [1.42, 1.39], "for_holes": [2.99, 3.02]}, "r²SCAN+rVV10_upward_field_MV_per_cm": -0.2}, "r²SCAN+rVV10_surroundings": {"the_emptied_site": {"height_above_the_bottom_cation_plane_A": 18.9, "its_nearest_atoms_before_A": "Mo 2.11; Mo 2.13; Zr 2.32; Zr 2.39; Mo 2.42; O 2.53; O 2.59; O 2.79", "and_after_A": "Mo 1.95; Mo 2.04; Mo 2.23; Zr 2.29; O 2.34; O 2.54; Zr 2.54; O 2.82"}, "the_moved_or_added_atom": {"height_above_the_bottom_cation_plane_A": 21.2, "its_nearest_atoms_A": "Mo 2.01; Mo 2.04; Mo 2.10; Mo 2.21; Mo 2.26; Mo 2.68", "Bader_charge_e": -1.15, "depth_past_the_electrode's_first_plane_of_metal_A": 1.04}, "electrons_that_the_electrode's_own_atoms_gain_at_the_bottom_and_top_by_Bader": [-0.04, -0.15], "cation_planes_from_the_bottom": {"height_A": [0.0, 2.51, 5.06, 7.6, 10.14, 12.67, 15.19, 17.65], "cations'_offset_above_their_layer's_anions_A": [null, 0.28, 0.29, 0.29, 0.3, 0.3, 0.3, null], "that_offset_in_the_bulk_A": [0.29, 0.29, 0.29, 0.29, 0.29, 0.29, 0.29, 0.29], "states_at_the_Fermi_level_per_eV_and_cation": [0.087, 0.0048, 0.00026, 2.6e-05, 5.6e-05, 0.00069, 0.0095, 0.18], "cations'_mean_Bader_charge_e": [2.45, 2.68, 2.68, 2.68, 2.68, 2.68, 2.67, 2.21], "that_offset_without_the_defect_A": [null, 0.27, 0.28, 0.29, 0.29, 0.29, 0.29, null], "the_defect's_shift_of_the_bands_against_the_Fermi_level_eV": [0.01, 0.03, 0.05, 0.07, 0.08, 0.09, 0.07, 0.05]}}, "r²SCAN+rVV10_structure": {"formula": "O96Zr48Mo55", "cell_A": [[5.269, 0.0, 0.0], [0.0, 15.177, 0.0], [0.748, -1.919, 31.667]], "only_these_atoms_are_printed": "those within 4.5 Å of the defect", "the_emptied_site_x_y_z_A": [1.12, 4.15, 18.9], "atoms_x_y_z_A": "Zr 2.54 2.66 15.23; Zr 5.11 5.02 15.26; O 3.22 5.87 15.53; O 0.64 6.83 15.56; O 1.01 1.42 15.86; O 3.95 3.64 16.54; O 1.33 3.86 16.59; Zr 0.02 2.35 17.48; Zr 2.73 5.11 17.59; Zr 0.19 7.71 17.61; O 4.82 5.74 17.70; O 2.18 7.06 17.83; O 1.73 1.43 18.47; Mo 5.00 5.42 19.69; Mo 2.40 7.46 19.91; Mo 0.86 0.25 20.12; Mo 3.19 1.76 20.16; Mo 1.71 10.05 20.24; Mo 4.51 8.51 20.27; Mo 2.84 4.43 20.30; Mo 0.32 3.07 20.32; O 0.18 6.67 21.20; Mo 3.69 6.51 22.35; Mo 0.40 10.71 22.36; Mo 1.31 5.18 22.37; Mo 1.82 2.38 22.39; Mo 4.21 3.74 22.40; Mo 3.27 9.32 22.40; Mo 1.01 8.04 22.47; Mo 4.72 8.62 24.55; Mo 2.32 7.25 24.55; Mo 5.16 5.86 24.56"}, "run_times": ["r²SCAN+rVV10 relaxation of the film's bulk crystal in VASP (12 atoms): 608 s on 32 vCPUs (AMD EPYC).", "r²SCAN+rVV10, PBEsol, LDA, RPBE, TASK band edges of the film's bulk crystal in VASP (12 atoms): 92 s on 32 vCPUs (AMD EPYC).", "HSE06 band edges of the film's bulk crystal in VASP (12 atoms): 2,387 s on 32 vCPUs (AMD EPYC).", "r²SCAN+rVV10 Berry phases and PBEsol optical permittivity of the film's bulk crystal in VASP (12 atoms): 736 s on 32 vCPUs (AMD EPYC).", "r²SCAN+rVV10 relaxation of an electrode's bulk crystal in VASP (2 atoms): 164 s on 16 vCPUs (AMD EPYC).", "search for an interface's structure with the learned potential PET-MAD, 2 runs (127 atoms): 561 to 710 s each on 32 vCPUs (AMD EPYC).", "first relaxation of a capacitor with the learned potential PET-MAD, 8 runs (163 to 199 atoms): 13 to 83 s each on 8 vCPUs (AMD EPYC, Intel Xeon).", "r²SCAN+rVV10 relaxation of a capacitor in VASP, with steps from PET-MAD, 12 runs (163 to 199 atoms): 1,664 to 6,405 s each on 32 vCPUs (AMD EPYC, Intel Xeon).", "search for a defect's site with the learned potential PET-MAD (199 atoms): 579 s on 32 vCPUs (AMD EPYC).", "r²SCAN+rVV10 single point of a capacitor in VASP, with Bader charges by critic2, 2 runs (199 atoms): 1,140 to 1,301 s each on 32 vCPUs (AMD EPYC).", "PBEsol, LDA, RPBE single points of a capacitor in VASP, 2 runs (199 atoms): 1,323 to 1,703 s each on 32 vCPUs (AMD EPYC, Intel Xeon).", "PBEsol single point of a capacitor in VASP, 2 runs (199 atoms): 1,169 to 1,177 s each on 32 vCPUs (AMD EPYC).", "r²SCAN+rVV10 single point of a capacitor with spin in VASP, 2 runs (199 atoms): 2,459 to 3,980 s each on 32 vCPUs (AMD EPYC, Intel Xeon).", "TASK single point of a capacitor in VASP (199 atoms): 1,677 s on 32 vCPUs (AMD EPYC).", "r²SCAN+rVV10 band edges and Berry phase of a crystal that repeats the film's middle in VASP (12 atoms): 98 s on 32 vCPUs (AMD EPYC)."]}